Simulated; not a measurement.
{"formula": "NaAuI6", "space_group": "P-1", "property": "effective masses", "method": {"name": "r²SCAN+rVV10 without spin–orbit coupling or phonons, as the bare bands' conductivity masses, averaged over each edge's carriers at 300 K", "program": "The DFT code and BoltzTraP2 26.3.1", "known_error": "We have no test on the edges of a gap that may lie between d levels, whose masses depend strongly on the functional."}, "notes": ["A carrier's mass is the harmonic mean over directions.", "The distance to the next band is the least at one k-point, among the states within 0.1 eV of the edge.", "Spin–orbit coupling on its heavy atoms can change the masses markedly.", "Coordinates of k are in the reciprocal axes of the conventional cell.", "The remaining notes are on the crystal's structure and ground state.", "With spin–orbit coupling a gap in r²SCAN+rVV10 is usually too narrow, so it needn't be nearer the real one than the gap without."], "caution": "The crystal's structure or ground state is in some doubt; see the notes after the results.", "values": {"electron_mass_mₑ": 2.0, "electron_masses_by_direction_mₑ": {"at 30° from [111]": 1.1, "at 21° from [10−1]": 2.8, "at 11° from [1−11]": 5.6}, "electron_mass_within_layers_mₑ": 1.9, "electron_density_of_states_mass_mₑ": 3.2, "effective_density_of_conduction_states_at_300_K_per_cm3": 1.4e+20, "conduction_bottom_at": "near k = (0.07, 0.39, 0.13)", "distance_to_the_next_conduction_band_eV": 0.68, "hole_mass_mₑ": 1.1, "hole_masses_by_direction_mₑ": {"at 21° from [111]": 0.74, "at 9° from [01−1]": 0.93, "at 29° from a": 3.8}, "hole_mass_within_layers_mₑ": 1.3, "hole_density_of_states_mass_mₑ": 3.3, "effective_density_of_valence_states_at_300_K_per_cm3": 1.5e+20, "valence_top_at": "near k = (0.11, −0.39, 0.23)", "distance_to_the_next_valence_band_eV": 0.08}, "structure": {"cell": {"a": 4.526, "b": 7.681, "c": 9.675, "alpha": 91.17, "beta": 105.34, "gamma": 86.86}, "sites": [["Na", "1a", 0, 0, 0], ["Au", "1e", 0.5, 0.5, 0], ["I", "2i", 0.0521, 0.3474, 0.8074], ["I", "2i", 0.3856, 0.1237, 0.5815], ["I", "2i", 0.4123, 0.7798, 0.8321]], "relaxed_in": "r²SCAN+rVV10", "starting_structure": "a guess, made by putting other elements into another crystal's structure, and relaxing or resizing it with learned potentials"}, "ground_state": {"method": "r²SCAN+rVV10", "program": "dft", "energy_above_hull_meV_per_atom": 22, "magnetic_order": "none"}, "notes_on_the_results": {"notes": ["The remaining notes are on the crystal's structure and ground state.", "In our tests on compounds of Rh, Ir, Pd, Pt or Au with oxygen or a halogen, so narrow a gap in r²SCAN+rVV10 was typically 45 to 65% narrower than HSE06's, which may itself be too wide."]}, "run_times": {"this_property": ["r²SCAN+rVV10 single point with band energies, 5 runs (8 atoms, 36 k-points): from 12 s (bands at 82 k-points) to 24 s (bands at 320 k-points) on 16 vCPUs (Intel Xeon), summing to 89 s.", "r²SCAN+rVV10 single point with band energies (8 atoms, 36 k-points, bands at 2 k-points): 14 s on 4 vCPUs (Intel Xeon).", "BoltzTraP2, band interpolation and Boltzmann transport (8 atoms, 5 bands, 587 irreducible k-points): 7 s on 4 vCPUs (AMD EPYC).", "Together these used 25 vCPU-minutes."]}}